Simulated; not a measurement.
{"series": "Paramagnetic pairs with Al on a site of Zr in Hf₀.₅Zr₀.₅O₂ in hafnia's polar orthorhombic form, with Hf and Zr in alternate (001) planes, at the charge -2", "what_changes": "its partner (a small v is a vacancy)", "about": "These values are gathered from the members' own records, and the series may have further members that aren't given here. A pair of members is compared in the methods that have both. The methods disagree on it if two put it in opposite orders, each by more than any stated margin, and it's otherwise too close to tell if one is within that margin. Signs are counted likewise. A percentage is null where the mean size is within the margin. Agreement between methods doesn't show that they're right.", "quantities": [{"quantity": "the principal hyperfine coupling of ¹⁷⁷Hf, for the shell and along the axis where it's largest in HSE06, in MHz", "methods_and_checks": ["These are calculated by DFT in VASP, in HSE06, a dielectric-dependent PBE0, r²SCAN and PBEsol, all at HSE06's static structure, with no spin–orbit coupling. Even in the hybrids, a small isotropic part can be off by tens of per cent or more for that reason, as each record's tests on radicals show. Each cell has one k-point. For the same spin density a coupling goes as 1/S. Against measured couplings, HSE06's median error in size was 7% for nuclei other than transition-metal guests' own, which passed our check, and 39% for those, which missed it: d³ and d⁵ ions were too small, and the d⁷ and d⁸ ions of Co, Ni and Cu too large."], "members": [{"member": "Ti_Hf, S = 1/2", "note": "a small coupling of Zr is rough; the PAW file's error in its metal's a is large", "HSE06": 3.35, "DD-PBE0": 3.38, "r²SCAN": 2.91, "PBEsol": 2.42}, {"member": "W_Hf, S = 3/2", "note": "a small coupling of Zr is rough; the PAW file's error in its metal's a is large", "HSE06": 5.91, "DD-PBE0": 6.14, "r²SCAN": 5.87, "PBEsol": 7.78}], "agreement": {"margin": 1.0, "all methods": {"on_each_member's_sign": {"agree": 2, "disagree": 0}, "on_each_pair's_order": {"agree": 1, "disagree": 0}}, "DD-PBE0 against HSE06": {"on_each_member's_sign": {"agree": 2, "disagree": 0}, "on_each_pair's_order": {"agree": 1, "disagree": 0}, "mean_difference": 0.13, "mean_absolute_difference_as_percent_of_the_mean_size": 2.8, "mean_absolute_difference_in_changes_between_members_as_percent_of_their_mean_size": 7.8}, "r²SCAN against HSE06": {"on_each_member's_sign": {"agree": 2, "disagree": 0}, "on_each_pair's_order": {"agree": 1, "disagree": 0}, "mean_difference": -0.24, "mean_absolute_difference_as_percent_of_the_mean_size": 5.2, "mean_absolute_difference_in_changes_between_members_as_percent_of_their_mean_size": 15.6}, "PBEsol against HSE06": {"on_each_member's_sign": {"agree": 2, "disagree": 0}, "on_each_pair's_order": {"agree": 1, "disagree": 0}, "mean_difference": 0.47, "mean_absolute_difference_as_percent_of_the_mean_size": 30.2, "mean_absolute_difference_in_changes_between_members_as_percent_of_their_mean_size": 109.4}}}, {"quantity": "the principal hyperfine coupling of ¹⁷O, for the shell and along the axis where it's largest in HSE06, in MHz", "methods_and_checks": ["These are calculated by DFT in VASP, in HSE06, a dielectric-dependent PBE0, r²SCAN and PBEsol, all at HSE06's static structure, with no spin–orbit coupling. Even in the hybrids, a small isotropic part can be off by tens of per cent or more for that reason, as each record's tests on radicals show. Each cell has one k-point. For the same spin density a coupling goes as 1/S. Against measured couplings, HSE06's median error in size was 7% for nuclei other than transition-metal guests' own, which passed our check, and 39% for those, which missed it: d³ and d⁵ ions were too small, and the d⁷ and d⁸ ions of Co, Ni and Cu too large."], "members": [{"member": "Ti_Hf, S = 1/2", "note": "a small coupling of Zr is rough; the PAW file's error in its metal's a is large", "HSE06": 6.82, "DD-PBE0": 6.69, "r²SCAN": 5.49, "PBEsol": 6.81}, {"member": "W_Hf, S = 3/2", "note": "a small coupling of Zr is rough; the PAW file's error in its metal's a is large", "HSE06": -9.3, "DD-PBE0": -9.4, "r²SCAN": -13.5, "PBEsol": -8.97}], "agreement": {"margin": 1.0, "all methods": {"on_each_member's_sign": {"agree": 2, "disagree": 0}, "on_each_pair's_order": {"agree": 1, "disagree": 0}}, "DD-PBE0 against HSE06": {"on_each_member's_sign": {"agree": 2, "disagree": 0}, "on_each_pair's_order": {"agree": 1, "disagree": 0}, "mean_difference": -0.115, "mean_absolute_difference_as_percent_of_the_mean_size": 1.4, "mean_absolute_difference_in_changes_between_members_as_percent_of_their_mean_size": 0.2}, "r²SCAN against HSE06": {"on_each_member's_sign": {"agree": 2, "disagree": 0}, "on_each_pair's_order": {"agree": 1, "disagree": 0}, "mean_difference": -2.76, "mean_absolute_difference_as_percent_of_the_mean_size": 34.3, "mean_absolute_difference_in_changes_between_members_as_percent_of_their_mean_size": 17.8}, "PBEsol against HSE06": {"on_each_member's_sign": {"agree": 2, "disagree": 0}, "on_each_pair's_order": {"agree": 1, "disagree": 0}, "mean_difference": 0.16, "mean_absolute_difference_as_percent_of_the_mean_size": 2.1, "mean_absolute_difference_in_changes_between_members_as_percent_of_their_mean_size": 2.1}}}, {"quantity": "the principal hyperfine coupling of ⁹¹Zr, for the shell and along the axis where it's largest in HSE06, in MHz", "methods_and_checks": ["These are calculated by DFT in VASP, in HSE06, a dielectric-dependent PBE0, r²SCAN and PBEsol, all at HSE06's static structure, with no spin–orbit coupling. Even in the hybrids, a small isotropic part can be off by tens of per cent or more for that reason, as each record's tests on radicals show. Each cell has one k-point. For the same spin density a coupling goes as 1/S. Against measured couplings, HSE06's median error in size was 7% for nuclei other than transition-metal guests' own, which passed our check, and 39% for those, which missed it: d³ and d⁵ ions were too small, and the d⁷ and d⁸ ions of Co, Ni and Cu too large."], "members": [{"member": "Ti_Hf, S = 1/2", "note": "a small coupling of Zr is rough; the PAW file's error in its metal's a is large", "HSE06": -6.68, "DD-PBE0": -6.92, "r²SCAN": -5.69, "PBEsol": -6.49}, {"member": "W_Hf, S = 3/2", "note": "a small coupling of Zr is rough; the PAW file's error in its metal's a is large", "HSE06": 6.5}]}]}